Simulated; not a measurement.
{"series": "Adsorption of pyridine on bixbyite Y₂O₃(111)", "what_changes": "how the surface is ended", "about": "These values are gathered from the members' own records, and the series may have further members that aren't given here. A pair of members is compared in the methods that have both. The methods disagree on it if two put it in opposite orders, each by more than any stated margin, and it's otherwise too close to tell if one is within that margin. Signs are counted likewise. A percentage is null where the mean size is within the margin. Agreement between methods doesn't show that they're right.", "quantities": [{"quantity": "adsorption energy, in eV", "methods_and_checks": ["Plane-wave PAW DFT, with one adsorbate in a periodic slab's cell. A learned potential proposed the poses, r²SCAN+rVV10 relaxed the best, and the other functionals took its lowest structure, which they relaxed again on metals and left as it was elsewhere, so another form may be lower in them. Each value is for the lowest structure found in which the adsorbate stays whole, counted from the clean slab and the free adsorbate, and is negative for binding. A member that reacted in every start, or in effect in its lowest structure, is missing. Reactions weren't searched for and no barrier was calculated, so a member with no remark on a lower product may be only metastable too. Members can also differ in their cell, as each one's coverage shows, and unlike surfaces in their slab's thickness and in how fully they're ended."], "members": [{"member": "bare bixbyite Y₂O₃(111)", "note": "0.5 per nm²; N bonded to the surface's Y at 2.66 Å", "r²SCAN+rVV10": -1.42, "rev-vdW-DF2": -1.23, "RPBE-D3": -1.15, "HSE06-D3": -1.46, "ωB97M-V": -1.49}, {"member": "fluorinated bixbyite Y₂O₃(111), with 3.1 bridging F per nm²", "note": "0.5 per nm²; N bonded to the surface's Y at 2.66 Å; its class is unchecked against measurements", "r²SCAN+rVV10": -1.36, "rev-vdW-DF2": -1.19, "RPBE-D3": -1.18, "HSE06-D3": -1.48, "ωB97M-V": -1.42}, {"member": "fluorinated bixbyite Y₂O₃(111), with 9.3 F per nm²", "note": "0.5 per nm²; N bonded to the surface's Y at 2.53 Å; its class is unchecked against measurements", "r²SCAN+rVV10": -1.13, "rev-vdW-DF2": -1.01, "RPBE-D3": -0.93, "HSE06-D3": -1.15, "ωB97M-V": -1.13}, {"member": "hydroxylated bixbyite Y₂O₃(111), with 3.1 bridging OH per nm²", "note": "0.5 per nm²; N bonded to the surface's Y at 2.68 Å; its class is unchecked against measurements", "r²SCAN+rVV10": -1.1, "rev-vdW-DF2": -0.91, "RPBE-D3": -0.93, "HSE06-D3": -1.2, "ωB97M-V": -1.13}], "agreement": {"margin": 0.05, "all methods": {"on_each_member's_sign": {"agree": 4, "disagree": 0}, "on_each_pair's_order": {"agree": 4, "disagree": 0, "too_close_to_tell": 2}}, "rev-vdW-DF2 against r²SCAN+rVV10": {"on_each_member's_sign": {"agree": 4, "disagree": 0}, "on_each_pair's_order": {"agree": 4, "disagree": 0, "too_close_to_tell": 2}, "mean_difference": 0.168, "mean_absolute_difference_as_percent_of_the_mean_size": 13.4, "mean_absolute_difference_in_changes_between_members_as_percent_of_their_mean_size": 19.3}, "RPBE-D3 against r²SCAN+rVV10": {"on_each_member's_sign": {"agree": 4, "disagree": 0}, "on_each_pair's_order": {"agree": 4, "disagree": 0, "too_close_to_tell": 2}, "mean_difference": 0.205, "mean_absolute_difference_as_percent_of_the_mean_size": 16.4, "mean_absolute_difference_in_changes_between_members_as_percent_of_their_mean_size": 26.9}, "HSE06-D3 against r²SCAN+rVV10": {"on_each_member's_sign": {"agree": 4, "disagree": 0}, "on_each_pair's_order": {"agree": 4, "disagree": 0, "too_close_to_tell": 2}, "mean_difference": -0.07, "mean_absolute_difference_as_percent_of_the_mean_size": 5.6, "mean_absolute_difference_in_changes_between_members_as_percent_of_their_mean_size": 30.3}, "ωB97M-V against r²SCAN+rVV10": {"on_each_member's_sign": {"agree": 4, "disagree": 0}, "on_each_pair's_order": {"agree": 5, "disagree": 0, "too_close_to_tell": 1}, "mean_difference": -0.04, "mean_absolute_difference_as_percent_of_the_mean_size": 3.2, "mean_absolute_difference_in_changes_between_members_as_percent_of_their_mean_size": 20.2}}}]}